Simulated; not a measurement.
{"formula": "La5ZnGe3", "space_group": "P6_3/mcm", "property": "a calculation that gave no result", "of": {"calculation": "magnetocrystalline anisotropy", "settings": {"functional": "r2SCAN", "self-consistent": false}}, "method": {"name": "magnetocrystalline anisotropy, for the crystal as relaxed in r²SCAN", "program": "dft"}, "notes": ["The remaining notes are on the crystal's structure and ground state.", "r²SCAN can give a metal moments that are too large, or that the real one lacks, and can choose the wrong order."], "structure": {"cell": {"a": 9.332, "c": 6.674}, "sites": [["La", "4d", "1/3", "2/3", 0], ["La", "6g", 0.2845, 0, 0.25], ["Zn", "2b", 0, 0, 0], ["Ge", "6g", 0.6312, 0, 0.25]], "relaxed_in": "r²SCAN", "starting_structure": "a guess, made by putting other elements into another crystal's structure, and relaxing or resizing it with learned potentials"}, "ground_state": {"method": "r²SCAN", "program": "dft", "energy_above_hull_meV_per_atom": 118, "magnetic_order": "ferromagnetic"}, "notes_on_the_results": {"notes": ["The anisotropy is not settled, since the spins' response to spin–orbit coupling could not be solved."]}, "run_times": {"this_calculation": ["r²SCAN single point with force-theorem magnetic anisotropy, stopped by an error (18 atoms, 96 k-points, spin-polarised): 4.0 min on 16 vCPUs (Intel Xeon)."]}}